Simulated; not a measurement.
{"material": "P-3m1 Ta₂C(01-11) on P-4m2 AlInAs₂(100) [zincblende (110)]", "family": "metals on semiconductors and insulators", "design": {"substrate": "AlInAs2", "film": "Ta2C", "fit": 1}, "method": "One abrupt interface between two stoichiometric slabs in vacuum, at 0 K, with the film strained to the substrate. Indices are on the axes of each space group's standard setting. Each crystal was relaxed beforehand in r²SCAN+rVV10 in VASP. The learned potential PET-MAD ranked its faces and endings, and with D3 chose the arrangement, and but for magnetic metals and some other magnets set the film's thinning and inner displacements and each slab's far face, which DFT holds as they are. r²SCAN+rVV10 in our DFT code (PAW, 480 eV, dipole correction) relaxed up to 6 Å on each side of the interface, and the same atoms of each slab alone, for up to three pairs of endings. The values are those of the pair with the highest work of separation less the cost of its two cuts, which is the potential's less what the bare slabs gain in DFT. Band edges are those of the unstrained bulk crystals in HSE06, plus any spin–orbit shift from r²SCAN in VASP, lined up by the atoms' potentials in each slab's middle, and followed to the interface along any field there.", "check_against_measurements": {"summary": "The barriers were compared with published measurements on 249 pairs, whatever face was measured and with a pair's two barriers related by its measured gap, and were 0.45 eV off for electrons and 0.53 for holes (root mean square), with the largest misses on wide gaps. Their differences between two substrates under one metal beat predicting none, though for electrons only narrowly without the gaps of over 5 eV, but those between two metals on one substrate didn't: they were 0.44 eV off against 0.38, though 70% of those measured at 0.2 eV or more had the right sign. The works were compared with those of 62 pairs, mostly from liquid drops on ceramics or glass and then raised by 28% (the median by which the solid metals' calculated surface energies exceed their liquids' measured surface tensions), and were 0.76 J/m² too high on average, most of all on nitrides, SiC and diamond, and their differences were worse than predicting none (1.04 against 0.54 J/m²). The dipole is unchecked. Where two metals' barriers were calculated to differ by 0.65 eV or more, the measured difference was typically a third of that, so a ranking of metals is the calculation's, and may not hold in real contacts. The 25 electron barriers that were calculated at 0.6 eV or less, with 1.5 eV or more for holes, were 0.5 eV too low on average. About a fifth of the library was added after this comparison: most of its magnets, ordered alloys and semimetals, every crystal of over 24 atoms, and those with Pr, Nd or a noble gas. Eleven electron barriers with those metals, seven of them Cr's, were then 0.77 eV off, or 0.43 without Cr on BN, which was 2.2 eV too low. Three more were stopped unfinished.", "properties": {"electron barrier": {"bar": "missed, with an error in a change of substrate of 0.63 eV, against a bar of 0.40 and 1.31 for predicting no change", "least_change_taken_as_resolved": "0.65 eV"}, "hole barrier": {"bar": "missed, with an error in a change of substrate of 0.80 eV, against a bar of 0.40 and 1.71 for predicting no change", "least_change_taken_as_resolved": "0.8 eV"}}, "failed": {"a barrier's change between two metals on one substrate": "an error of 0.44 eV, against a bar of 0.40 and 0.38 for predicting no change", "work of separation": "an error in a change of 1.04 J/m², against a bar of 0.45 and 0.54 for predicting no change"}}, "known_limit": "Against measurements of liquid metals on crystals with a gap, this method's works of separation did worse than predicting no change. They are those of ideal, clean faces, and can be many times the measured ones, above all on diamond, SiC and nitrides.", "warnings": ["Under this face, AlInAs₂'s ordered cell has planes with unlike shares of In and Al, where a random alloy's are alike. So its bare levels and the values belong to this ordering and ending, and needn't be the alloy's.", "AlInAs₂ is a small ordered cell, which stands for a crystal whose mixed atoms are usually disordered. Its gap and band edges may differ from a random one's by a few tenths of an eV.", "Nothing tests how far the two crystals would react in time, or whether this interface could be grown. Other faces, endings or oxygen contents can give very different values."], "caution": "Some of these results are doubtful; see the notes after them.", "substrate": {"formula": "AlInAs2", "space_group": "P-4m2", "lattice_lengths_A": [4.14, 4.14, 5.898], "face": "(100)", "cells_in_the_ending": 1, "outer_planes_before_relaxing": "InAs, AlAs at 2.1 Å", "on_the_relaxed_bare_face": "each element's outermost atom lies at a depth of 0.0 Å for As, 0.7 Å for In and 2.2 Å for Al", "hse06_gap_eV": 1.4, "r2scan_rvv10_gap_without_spin_orbit_coupling_eV": 1.22, "spin_orbit_coupling_included": true, "bare_ionisation_energy_eV": 5.33, "bare_electron_affinity_eV": 3.93}, "film": {"formula": "Ta2C", "space_group": "P-3m1", "lattice_lengths_A": [3.103, 3.103, 4.935], "face": "(01-11)", "cells_in_the_ending": 1, "outer_planes_before_relaxing": "TaC, Ta at 0.4 Å, TaC at 2.5 Å, Ta at 2.7 Å", "on_the_relaxed_bare_face": "each element's outermost atom lies at a depth of 0.0 Å for C and 0.1 Å for Ta", "note": "The lattice lengths are the unstrained crystal's, and the bare levels the strained film's.", "bare_work_function_eV": 4.55}, "fit": "7 cells of Ta₂C(01-11) on 5 of AlInAs₂(100), with [1-213] along [001], in 122.1 Å² and 225 atoms; the film is strained by +1.2% and −1.1% in the plane and +0.0% along its normal", "values": {"electron_barrier_eV": 0.34, "hole_barrier_eV": 1.06, "work_of_separation_J_per_m2": 1.79, "shortest_distance_across_A": 2.53, "interface_dipole_eV": 0.28}, "standard_errors": {"work_of_separation_J_per_m2": 0.01, "interface_dipole_eV": 0.06, "shortest_distance_across_A": 0.2}, "definitions": {"electron_barrier_eV": "The substrate's conduction edge less the Fermi level.", "hole_barrier_eV": "The Fermi level less the substrate's valence edge.", "work_of_separation_J_per_m2": "The energy to part the interface into two relaxed slabs, with the film still strained.", "shortest_distance_across_A": "The shortest distance between an atom of the substrate and one of the film.", "interface_dipole_eV": "How far joining raises the film's levels against the substrate's, from where a common vacuum level puts them.", "standard_errors": "Rough allowances for tied endings, a field in a slab, charge in r²SCAN's bands or a semimetal's gap on the k-mesh. They aren't statistical, and leave out the method's own error."}, "search": ["the learned potential PET-MAD, with D3's dispersion, relaxed 32 placings of 2 pairs of endings, and has a work of separation of 1.81 J/m² for this one", "AlInAs₂ ends, before relaxing and in one cell of its face, in InAs, AlAs at 2.1 Å", "Ta₂C ends, before relaxing and in one cell of its face, in TaC, Ta at 0.4 Å, TaC at 2.5 Å, Ta at 2.7 Å", "AlInAs₂'s indices are on its ordered cell's axes, and its (100) is the (110) face of its parent zincblende"], "other_endings": ["in the same DFT with AlInAs₂ ending in AlAs, InAs at 2.1 Å, which ranks 0.01 J/m² behind: electron barrier 0.34 eV, hole barrier 1.06 eV, dipole +0.16 eV and work of separation 1.78 J/m², with a bare ionisation energy of 5.45 eV for AlInAs₂ and C–Al nearest across (its joined cell's furthest atom, of As, moved 0.83 Å)", "another pair of endings ties with the first, in this ranking or in the potential's alone, so its values could have come first"], "bonding": "shortest distance across 2.53 Å (Ta–As, the film's atom first); contacts within 1.17 times their covalent radii and 0.7 Å of both atoms' shortest: Ta–As 9.8 per nm² at 2.53–2.90 Å, Ta–In 9.0 per nm² at 2.74–3.25 Å", "structure": {"cell_A": [[0.0, 5.898, 0.0], [-20.699, 0.0, 0.0], [0.0, 0.0, 48.0]], "symbols": "Al As In As Al As In As Al As In As Al As In As Al As In As Al As In As Al As In As Al As In As Al As In As Al As In As Al As In As Al As In As Al As In As Al As In As Al As In As Al As In As Al As In As Al As In As Al As In As Al As In As Al As In As Al As In As Al As In As Al As In As Al As In As Al As In As Al As In As Al As In As Al As In As Al As In As Ta C Ta Ta C Ta Ta C Ta Ta C Ta Ta C Ta Ta C Ta Ta C Ta Ta C Ta Ta C Ta Ta C Ta Ta C Ta Ta C Ta Ta C Ta Ta C Ta Ta C Ta Ta C Ta Ta C Ta Ta C Ta Ta C Ta Ta C Ta Ta C Ta Ta C Ta Ta C Ta Ta C Ta Ta C Ta Ta C Ta Ta C Ta Ta C Ta Ta C Ta Ta C Ta Ta C Ta Ta C Ta Ta C Ta Ta C Ta Ta C Ta", "substrate_atoms": 120, "positions_from_the_learned_potential_A": [[-14.49, 2.56, 7.25], [-16.56, 1.47, 6.51], [-16.56, 0.03, 8.74], [-14.49, 4.32, 8.92], [-14.49, 2.93, 10.96], [-16.56, 1.58, 10.91], [-16.56, 0.0, 13.0], [-14.49, 4.3, 13.0], [-14.49, 2.95, 15.07], [-16.56, 1.6, 15.07], [-16.56, 0.0, 17.14], [-14.49, 4.3, 17.14], [-14.49, 2.95, 19.21], [-16.56, 1.6, 19.21], [-16.56, 0.0, 21.28], [-14.49, 4.3, 21.28], [-14.49, 2.95, 23.35], [-16.56, 1.6, 23.35], [-16.5, 0.03, 25.44], [-14.47, 4.26, 25.54], [-14.46, 3.0, 27.72], [-16.58, 1.72, 27.51], [-16.83, 0.07, 29.47], [-14.58, 4.45, 29.84], [-10.35, 2.56, 7.25], [-12.42, 1.47, 6.51], [-12.42, 0.03, 8.74], [-10.35, 4.32, 8.92], [-10.35, 2.93, 10.96], [-12.42, 1.58, 10.91], [-12.42, 0.0, 13.0], [-10.35, 4.3, 13.0], [-10.35, 2.95, 15.07], [-12.42, 1.6, 15.07], [-12.42, 0.0, 17.14], [-10.35, 4.3, 17.14], [-10.35, 2.95, 19.21], [-12.42, 1.6, 19.21], [-12.42, 0.0, 21.28], [-10.35, 4.3, 21.28], [-10.35, 2.95, 23.35], [-12.42, 1.6, 23.35], [-12.48, 0.07, 25.49], [-10.45, 4.3, 25.41], [-10.36, 2.87, 27.4], [-12.42, 1.52, 27.73], [-11.92, 5.61, 29.65], [-9.73, 3.98, 29.45], [-6.21, 2.56, 7.25], [-8.28, 1.47, 6.51], [-8.28, 0.03, 8.74], [-6.21, 4.32, 8.92], [-6.21, 2.93, 10.96], [-8.28, 1.58, 10.91], [-8.28, 0.0, 13.0], [-6.21, 4.3, 13.0], [-6.21, 2.95, 15.07], [-8.28, 1.6, 15.07], [-8.28, 0.0, 17.14], [-6.21, 4.3, 17.14], [-6.21, 2.95, 19.21], [-8.28, 1.6, 19.21], [-8.28, 0.0, 21.28], [-6.21, 4.3, 21.28], [-6.21, 2.95, 23.35], [-8.28, 1.6, 23.35], [-8.35, 5.83, 25.34], [-6.22, 4.37, 25.3], [-6.24, 2.98, 27.25], [-8.27, 1.58, 27.32], [-8.22, 0.25, 29.54], [-6.05, 4.15, 29.35], [-2.07, 2.56, 7.25], [-4.14, 1.47, 6.51], [-4.14, 0.03, 8.74], [-2.07, 4.32, 8.92], [-2.07, 2.93, 10.96], [-4.14, 1.58, 10.91], [-4.14, 0.0, 13.0], [-2.07, 4.3, 13.0], [-2.07, 2.95, 15.07], [-4.14, 1.6, 15.07], [-4.14, 0.0, 17.14], [-2.07, 4.3, 17.14], [-2.07, 2.95, 19.21], [-4.14, 1.6, 19.21], [-4.14, 0.0, 21.28], [-2.07, 4.3, 21.28], [-2.07, 2.95, 23.35], [-4.14, 1.6, 23.35], [-4.12, 5.89, 25.39], [-2.07, 4.29, 25.48], [-2.05, 2.86, 27.5], [-4.17, 1.64, 27.39], [-5.02, 0.69, 29.66], [-1.78, 3.23, 29.97], [-18.63, 2.56, 7.25], [-0.0, 1.47, 6.51], [-20.7, 0.03, 8.74], [-18.63, 4.32, 8.92], [-18.63, 2.93, 10.96], [-0.0, 1.58, 10.91], [0.0, 0.0, 13.0], [-18.63, 4.3, 13.0], [-18.63, 2.95, 15.07], [0.0, 1.6, 15.07], [0.0, 0.0, 17.14], [-18.63, 4.3, 17.14], [-18.63, 2.95, 19.21], [0.0, 1.6, 19.21], [0.0, 0.0, 21.28], [-18.63, 4.3, 21.28], [-18.63, 2.95, 23.35], [0.0, 1.6, 23.35], [-20.66, 5.81, 25.32], [-18.56, 4.31, 25.46], [-18.67, 3.04, 27.57], [-20.63, 1.62, 27.27], [-0.44, 0.43, 29.47], [-19.0, 4.01, 29.92], [-5.57, 0.14, 41.44], [-6.65, 4.21, 41.49], [-4.76, 3.19, 41.19], [-6.69, 4.35, 39.18], [-4.79, 3.3, 39.07], [-5.85, 1.39, 38.9], [-4.85, 3.52, 36.88], [-5.92, 1.62, 36.7], [-4.02, 0.56, 36.52], [-5.99, 1.85, 34.53], [-4.08, 0.77, 34.38], [-5.15, 4.75, 34.23], [-4.12, 0.95, 32.3], [-2.28, 5.81, 31.99], [-6.26, 3.14, 31.76], [-8.53, 5.19, 41.44], [-9.61, 3.36, 41.49], [-7.72, 2.35, 41.19], [-9.64, 3.51, 39.18], [-7.75, 2.45, 39.07], [-8.81, 0.55, 38.9], [-7.81, 2.68, 36.88], [-8.87, 0.77, 36.7], [-6.98, 5.61, 36.52], [-8.96, 1.0, 34.48], [-7.05, 5.83, 34.35], [-8.11, 3.92, 34.19], [-7.08, 0.11, 32.22], [-5.21, 4.98, 32.07], [-9.24, 2.33, 31.74], [-11.48, 4.35, 41.44], [-12.56, 2.52, 41.49], [-10.68, 1.5, 41.19], [-12.6, 2.67, 39.18], [-10.7, 1.61, 39.07], [-11.76, 5.6, 38.9], [-10.77, 1.83, 36.88], [-11.83, 5.83, 36.7], [-9.93, 4.77, 36.52], [-11.9, 0.12, 34.52], [-10.0, 4.99, 34.3], [-11.04, 3.1, 34.21], [-10.06, 5.14, 32.06], [-8.13, 4.12, 32.02], [-12.15, 1.41, 32.02], [-14.44, 3.51, 41.44], [-15.52, 1.68, 41.49], [-13.64, 0.66, 41.19], [-15.56, 1.82, 39.18], [-13.66, 0.77, 39.07], [-14.72, 4.76, 38.9], [-13.73, 0.99, 36.88], [-14.79, 4.99, 36.7], [-12.89, 3.93, 36.52], [-14.85, 5.2, 34.48], [-12.96, 4.12, 34.33], [-14.02, 2.23, 34.23], [-13.02, 4.24, 32.17], [-11.14, 3.23, 31.99], [-15.14, 0.51, 31.85], [-17.4, 2.67, 41.44], [-18.48, 0.84, 41.49], [-16.59, 5.72, 41.19], [-18.51, 0.98, 39.18], [-16.62, 5.83, 39.07], [-17.68, 3.92, 38.9], [-16.68, 0.15, 36.88], [-17.74, 4.14, 36.7], [-15.85, 3.08, 36.52], [-17.8, 4.35, 34.5], [-15.9, 3.29, 34.3], [-16.97, 1.39, 34.2], [-15.91, 3.4, 32.13], [-14.04, 2.3, 31.98], [-18.11, 5.62, 31.92], [-20.36, 1.82, 41.44], [-0.74, 5.89, 41.49], [-19.55, 4.87, 41.19], [-0.77, 0.14, 39.18], [-19.58, 4.98, 39.07], [-20.63, 3.08, 38.9], [-19.64, 5.2, 36.88], [-0.0, 3.3, 36.7], [-18.8, 2.24, 36.52], [-0.06, 3.52, 34.48], [-18.86, 2.45, 34.33], [-19.94, 0.55, 34.19], [-18.87, 2.58, 32.16], [-16.99, 1.56, 31.93], [-0.38, 4.78, 31.72], [-2.61, 0.98, 41.44], [-3.69, 5.05, 41.49], [-1.81, 4.03, 41.19], [-3.73, 5.19, 39.18], [-1.83, 4.14, 39.07], [-2.89, 2.23, 38.9], [-1.9, 4.36, 36.88], [-2.96, 2.46, 36.7], [-1.06, 1.4, 36.52], [-3.01, 2.69, 34.51], [-1.12, 1.62, 34.32], [-2.17, 5.6, 34.2], [-1.16, 1.75, 32.15], [-19.96, 0.75, 31.93], [-3.37, 3.99, 31.83]], "relaxed_positions_A": [[-14.49, 2.56, 7.25], [-16.56, 1.47, 6.51], [-16.56, 0.03, 8.74], [-14.49, 4.32, 8.92], [-14.49, 2.93, 10.96], [-16.56, 1.58, 10.91], [-16.56, 0.0, 13.0], [-14.49, 4.3, 13.0], [-14.49, 2.95, 15.07], [-16.56, 1.6, 15.07], [-16.56, 0.0, 17.14], [-14.49, 4.3, 17.14], [-14.49, 2.95, 19.21], [-16.56, 1.6, 19.21], [-16.56, 0.0, 21.28], [-14.49, 4.3, 21.28], [-14.49, 2.95, 23.35], [-16.56, 1.6, 23.35], [-16.5, 0.03, 25.45], [-14.47, 4.25, 25.55], [-14.44, 2.99, 27.77], [-16.58, 1.75, 27.49], [-16.85, 0.14, 29.46], [-14.57, 4.47, 29.86], [-10.35, 2.56, 7.25], [-12.42, 1.47, 6.51], [-12.42, 0.03, 8.74], [-10.35, 4.32, 8.92], [-10.35, 2.93, 10.96], [-12.42, 1.58, 10.91], [-12.42, 0.0, 13.0], [-10.35, 4.3, 13.0], [-10.35, 2.95, 15.07], [-12.42, 1.6, 15.07], [-12.42, 0.0, 17.14], [-10.35, 4.3, 17.14], [-10.35, 2.95, 19.21], [-12.42, 1.6, 19.21], [-12.42, 0.0, 21.28], [-10.35, 4.3, 21.28], [-10.35, 2.95, 23.35], [-12.42, 1.6, 23.35], [-12.48, 0.07, 25.51], [-10.45, 4.29, 25.4], [-10.34, 2.87, 27.41], [-12.4, 1.5, 27.76], [-11.89, 5.53, 29.68], [-9.67, 3.9, 29.47], [-6.21, 2.56, 7.25], [-8.28, 1.47, 6.51], [-8.28, 0.03, 8.74], [-6.21, 4.32, 8.92], [-6.21, 2.93, 10.96], [-8.28, 1.58, 10.91], [-8.28, 0.0, 13.0], [-6.21, 4.3, 13.0], [-6.21, 2.95, 15.07], [-8.28, 1.6, 15.07], [-8.28, 0.0, 17.14], [-6.21, 4.3, 17.14], [-6.21, 2.95, 19.21], [-8.28, 1.6, 19.21], [-8.28, 0.0, 21.28], [-6.21, 4.3, 21.28], [-6.21, 2.95, 23.35], [-8.28, 1.6, 23.35], [-8.34, 5.82, 25.35], [-6.22, 4.36, 25.3], [-6.26, 3.02, 27.31], [-8.26, 1.57, 27.32], [-8.28, 0.32, 29.59], [-6.03, 4.24, 29.4], [-2.07, 2.56, 7.25], [-4.14, 1.47, 6.51], [-4.14, 0.03, 8.74], [-2.07, 4.32, 8.92], [-2.07, 2.93, 10.96], [-4.14, 1.58, 10.91], [-4.14, 0.0, 13.0], [-2.07, 4.3, 13.0], [-2.07, 2.95, 15.07], [-4.14, 1.6, 15.07], [-4.14, 0.0, 17.14], [-2.07, 4.3, 17.14], [-2.07, 2.95, 19.21], [-4.14, 1.6, 19.21], [-4.14, 0.0, 21.28], [-2.07, 4.3, 21.28], [-2.07, 2.95, 23.35], [-4.14, 1.6, 23.35], [-4.12, 5.88, 25.4], [-2.06, 4.29, 25.47], [-2.03, 2.87, 27.52], [-4.17, 1.7, 27.34], [-4.88, 0.74, 29.64], [-1.82, 3.19, 29.98], [-18.63, 2.56, 7.25], [-0.0, 1.47, 6.51], [-20.7, 0.03, 8.74], [-18.63, 4.32, 8.92], [-18.63, 2.93, 10.96], [-0.0, 1.58, 10.91], [0.0, 0.0, 13.0], [-18.63, 4.3, 13.0], [-18.63, 2.95, 15.07], [0.0, 1.6, 15.07], [0.0, 0.0, 17.14], [-18.63, 4.3, 17.14], [-18.63, 2.95, 19.21], [0.0, 1.6, 19.21], [0.0, 0.0, 21.28], [-18.63, 4.3, 21.28], [-18.63, 2.95, 23.35], [0.0, 1.6, 23.35], [-20.66, 5.82, 25.33], [-18.56, 4.31, 25.45], [-18.66, 3.07, 27.6], [-20.62, 1.63, 27.29], [-0.32, 0.36, 29.46], [-18.98, 4.03, 29.93], [-5.59, 0.13, 41.45], [-6.67, 4.2, 41.5], [-4.78, 3.18, 41.21], [-6.7, 4.34, 39.19], [-4.81, 3.29, 39.08], [-5.86, 1.38, 38.91], [-4.87, 3.51, 36.89], [-5.93, 1.61, 36.71], [-4.03, 0.55, 36.53], [-6.01, 1.84, 34.55], [-4.09, 0.75, 34.39], [-5.15, 4.73, 34.24], [-4.16, 0.93, 32.29], [-2.3, 5.81, 32.02], [-6.26, 3.1, 31.77], [-8.54, 5.19, 41.45], [-9.62, 3.36, 41.5], [-7.74, 2.34, 41.21], [-9.66, 3.5, 39.19], [-7.76, 2.45, 39.08], [-8.82, 0.54, 38.91], [-7.83, 2.67, 36.89], [-8.89, 0.77, 36.71], [-6.99, 5.6, 36.53], [-8.97, 0.98, 34.51], [-7.06, 5.81, 34.36], [-8.12, 3.9, 34.2], [-7.11, 0.08, 32.23], [-5.25, 4.97, 32.11], [-9.23, 2.3, 31.76], [-11.5, 4.34, 41.45], [-12.58, 2.51, 41.5], [-10.69, 1.5, 41.21], [-12.62, 2.66, 39.19], [-10.72, 1.6, 39.08], [-11.78, 5.6, 38.91], [-10.78, 1.83, 36.89], [-11.84, 5.82, 36.71], [-9.95, 4.76, 36.53], [-11.89, 0.12, 34.54], [-10.0, 4.97, 34.32], [-11.05, 3.07, 34.22], [-10.07, 5.12, 32.08], [-8.14, 4.09, 32.04], [-12.18, 1.39, 32.01], [-14.46, 3.5, 41.45], [-15.54, 1.67, 41.5], [-13.65, 0.65, 41.21], [-15.57, 1.82, 39.19], [-13.68, 0.76, 39.08], [-14.73, 4.75, 38.91], [-13.74, 0.98, 36.89], [-14.8, 4.98, 36.71], [-12.91, 3.92, 36.53], [-14.86, 5.19, 34.49], [-12.96, 4.11, 34.35], [-14.03, 2.21, 34.23], [-13.0, 4.25, 32.18], [-11.14, 3.22, 32.01], [-15.13, 0.51, 31.83], [-17.41, 2.66, 41.45], [-18.49, 0.83, 41.5], [-16.61, 5.71, 41.21], [-18.53, 0.97, 39.19], [-16.63, 5.82, 39.08], [-17.69, 3.91, 38.91], [-16.7, 0.14, 36.89], [-17.76, 4.14, 36.71], [-15.86, 3.08, 36.53], [-17.81, 4.35, 34.52], [-15.91, 3.28, 34.34], [-16.99, 1.37, 34.21], [-15.91, 3.38, 32.18], [-14.05, 2.32, 31.99], [-18.1, 5.61, 31.9], [-20.37, 1.82, 41.45], [-0.75, 5.88, 41.5], [-19.56, 4.87, 41.21], [-0.79, 0.13, 39.19], [-19.59, 4.98, 39.08], [-20.65, 3.07, 38.91], [-19.65, 5.2, 36.89], [-0.02, 3.29, 36.71], [-18.82, 2.23, 36.53], [-0.06, 3.52, 34.49], [-18.87, 2.44, 34.33], [-19.94, 0.52, 34.19], [-18.88, 2.58, 32.16], [-16.99, 1.59, 31.95], [-0.39, 4.77, 31.76], [-2.63, 0.97, 41.45], [-3.71, 5.04, 41.5], [-1.82, 4.02, 41.21], [-3.74, 5.19, 39.19], [-1.85, 4.13, 39.08], [-2.91, 2.23, 38.91], [-1.91, 4.35, 36.89], [-2.97, 2.45, 36.71], [-1.08, 1.39, 36.53], [-3.02, 2.68, 34.52], [-1.13, 1.6, 34.32], [-2.19, 5.57, 34.2], [-1.18, 1.72, 32.14], [-19.97, 0.76, 31.97], [-3.41, 3.98, 31.79]], "largest_force_eV_per_A": 0.046}, "notes_on_the_results": {"warnings": ["The joined cell has rearranged, moving an atom of As in AlInAs₂ by 1.2 Å, and another search could end elsewhere.", "The crystals have begun to react or mix, and the values include that. These atoms have lost at least half of their shortest bonds to their own crystal, and are bonded to the other: 1 As of AlInAs₂ (from In to Ta)."]}, "run_times": ["structure search with the learned potential PET-MAD and D3 (225 atoms): 408 s on 16 vCPUs (AMD EPYC).", "r²SCAN+rVV10 potentials and edges of a bulk crystal in our DFT code (4 atoms): 4 s on 16 vCPUs (AMD EPYC).", "HSE06 band edges of a bulk crystal in our DFT code (4 atoms): 7 s on 16 vCPUs (AMD EPYC).", "r²SCAN+rVV10 relaxation of a slab in our DFT code, 5 runs (105 to 225 atoms): 228 to 3,611 s each on 16 vCPUs (Intel Xeon).", "r²SCAN+rVV10 single point of a slab in our DFT code, 2 runs (225 atoms): 341 to 377 s each on 60 vCPUs (AMD EPYC, Intel Xeon).", "r²SCAN+rVV10 single point of a slab in our DFT code, 3 runs (105 to 120 atoms): 160 to 579 s each on 16 vCPUs (Intel Xeon)."]}